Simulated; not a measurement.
{"formula": "Na3RhF6", "space_group": "P2_1/c", "property": "orbital make-up of the electronic states", "method": {"name": "r²SCAN, with Löwdin's projections of the states", "program": "our DFT code", "known_error": "In our tests on 61 crystals, our DFT code and VASP agreed within 0.05 eV on a centre and 1 point on a share nine times in ten, but another choice of orbitals often changes a share by 10 to 60% of itself, and typically moves a centre by 0.1 eV, or by 0.3 for an early metal's d and 0.7 for a metal's p."}, "notes": ["Our DFT code projects the states on free atoms' orbitals, made orthogonal by Löwdin's method, and our own script averages over energy, so counts and shares are approximate.", "A shell's centre is the mean energy of the middle 80% of its filled states, over all its element's atoms, and its marks are the means around their 10% and 90% points. Its count includes its share of the bonds, so a formally empty shell has one too.", "What a shell has below the lowest energy that is counted, as in the 2s bands of N, O and F, is left out, so its count can be short.", "Energies are from the valence-band top, and states are counted down to −12 eV. A shell may have gaps between its marks, so its centre is a mean and needn't be a level. Weight in a distant band can pull a mark far out, and the centre too.", "The shares of the highest filled and the lowest empty state are means over any states that are degenerate with them. Those within 0.3 eV can differ, since a flatter band nearby can outweigh that state.", "The rest of the states lies in shells that aren't named, such as most elements' outer s, or in no orbital, as between the atoms. Most metals' empty p shells aren't projected on, so their neighbours' counts and shares take in part of that weight.", "The remaining notes are on the crystal's structure and ground state.", "In our tests on compounds of Rh, Ir, Pd, Pt or Au with oxygen or a halogen, the gap in r²SCAN was typically 30 to 50% narrower than HSE06's, which may itself be too wide."], "values": {"filled_shells": {"Rh 4d": {"electrons_per_atom": 7.1, "centre_eV": -1.82, "lower_mark_eV": -5.8, "upper_mark_eV": -0.1}, "F 2p": {"electrons_per_atom": 5.7, "centre_eV": -4.12, "lower_mark_eV": -5.6, "upper_mark_eV": -2.8}}, "shares_within_0.3_eV_of_the_valence_band_top_percent": {"Rh 4d": 75, "F 2p": 24, "the rest": 1}, "shares_within_0.3_eV_of_the_conduction_band_bottom_percent": {"Rh 4d": 66, "F 2p": 28, "the rest": 5}, "shares_of_the_highest_filled_state_percent": {"Rh 4d": 72, "F 2p": 27, "the rest": 1}, "shares_of_the_lowest_empty_state_percent": {"Rh 4d": 67, "F 2p": 26, "the rest": 7}}, "structure": {"cell": {"a": 5.475, "b": 5.764, "c": 9.57, "beta": 124.2}, "sites": [["Na", "2a", 0, 0, 0], ["Na", "4e", 0.2222, 0.066, 0.7436], ["Rh", "2d", 0.5, 0, 0.5], ["F", "4e", 0.1478, 0.1808, 0.4431], ["F", "4e", 0.2526, 0.7151, 0.4241], ["F", "4e", 0.3956, 0.0611, 0.2682]], "relaxed_in": "r²SCAN", "starting_structure": "a guess, made by putting other elements into another crystal's structure, and relaxing or resizing it with learned potentials"}, "ground_state": {"method": "r²SCAN", "program": "our DFT code", "energy_above_hull_meV_per_atom": 0, "magnetic_order": "none"}, "run_times": {"this_property": ["Our DFT code, r²SCAN single point with density of states (20 atoms, 100 k-points, 700-point k-mesh for the density of states): 40 s on 16 vCPUs (Intel Xeon)."]}}